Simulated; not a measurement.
{"formula": "Ra3TiO5", "space_group": "I4/mcm", "property": "effective masses", "method": {"name": "r²SCAN without spin–orbit coupling or phonons, as the bare bands' conductivity masses, averaged over each edge's carriers at 300 K", "program": "The DFT code and BoltzTraP2 26.3.1", "known_error": "In our tests against HSE06 with spin–orbit coupling, r²SCAN's mean masses were 8% off for the electrons of 12 semiconductors and 13% off for the holes of nine, which were mostly too light."}, "notes": ["A carrier's mass is the harmonic mean over directions.", "The distance to the next band is the least at one k-point, among the states within 0.1 eV of the edge.", "Spin–orbit coupling on its heavy atoms can change the masses markedly.", "Values are capped at 50 mₑ. A heavier mass is only rough, and the interpolation's noise can make it far too light.", "Coordinates of k are in the reciprocal axes of the conventional cell.", "The remaining notes are on the crystal's structure and ground state.", "Nearly all the compounds of Ra from which the hull is built are copies of like elements' compounds, so a missing competing phase is likelier than usual.", "In a wide-gap oxide of Ti, V, Nb, Ta, Mo or W, the gap in r²SCAN is typically 0 to 15% below the measured edge of absorption, by our tests."], "structure": {"cell": {"a": 7.548, "c": 12.074}, "sites": [["Ra", "4a", 0, 0, 0.25], ["Ra", "8h", 0.1813, 0.6813, 0], ["Ti", "4b", 0, 0.5, 0.25], ["O", "4c", 0, 0, 0], ["O", "16l", 0.1357, 0.6357, 0.3409]], "relaxed_in": "r²SCAN", "starting_structure": "a guess, made by putting other elements into another crystal's structure, with its cell estimated from like compounds, by learned potentials and a fit to DFT's volumes"}, "values": {"electron_mass_mₑ": 1.2, "electron_masses_by_direction_mₑ": {"in the ab plane": 1.1, "along c": 1.4}, "electron_density_of_states_mass_mₑ": 1.1, "effective_density_of_conduction_states_at_300_K_per_cm3": 2.9e+19, "conduction_bottom_at": "zone-boundary point k = (0, 0, 1)", "distance_to_the_next_conduction_band_eV": 0.48, "hole_mass_mₑ": 1.2, "hole_masses_by_direction_mₑ": {"in the ab plane": 0.81, "along c": "over 50"}, "hole_density_of_states_mass_mₑ": 7.0, "effective_density_of_valence_states_at_300_K_per_cm3": 4.6e+20, "valence_top_at": "Γ", "distance_to_the_next_valence_band_eV": 0.0}, "ground_state": {"method": "r²SCAN", "program": "dft", "energy_above_hull_meV_per_atom": 0, "magnetic_order": "none"}, "notes_on_the_results": {"notes": ["Holes, whose edge lies at Γ: 0.81 mₑ in the ab plane and over 110 along c, with a harmonic mean of 1.21. Their density-of-states mass, with all bands and valleys, is 6.98 mₑ. Two bands meet at the edge, to within 5 meV."]}, "run_times": {"this_property": ["r²SCAN single point with band energies, 2 runs (18 atoms, 3×3×3 k-mesh): 12 s (bands at 1 k-point) and 35 s (bands at 22 k-points) on 4 vCPUs (Intel Xeon).", "r²SCAN single point with band energies, 5 runs (18 atoms, 3×3×3 k-mesh): from 28 s (bands at 128 k-points) to 98 s (bands at 256 k-points) on 16 vCPUs (Intel Xeon), summing to 5.8 min.", "BoltzTraP2, band interpolation and Boltzmann transport (18 atoms, 5 bands, 619 irreducible k-points): 8 s on 4 vCPUs (AMD EPYC).", "Together these used 96 vCPU-minutes."]}}